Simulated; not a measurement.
{"formula": "Mn2Co4GaSi", "space_group": "R-3m", "property": "magnetocrystalline anisotropy and orbital moments", "method": {"name": "r²SCAN with spin–orbit coupling, in the projected form, by second variation, summed by tetrahedra", "program": "dft", "known_error": "On 20 ferromagnetic metals in our tests, given their measured structures and orders, it had the measured easy direction for 16 and the anisotropy constant within a factor of two for 10, but another order can reverse its sign. r²SCAN has no unique form for spins that can tilt. On 60 random magnets with small cells, in the DFT code but with smearing, older PAW data and coarser k-meshes, the spin–orbit part in its multicollinear form, which we trust less, differed from the projected form's by a median of 21%, and had the other sign for 6. In the projected form, second variation came within 10% of self-consistent runs for 56 of the 58 of those that had both."}, "notes": ["The anisotropy field is 2K/M, the magnetic hardness is √(K/μ₀M²), and the bound on the energy product is for a coercivity as large as that field.", "The anisotropy is for 0 K, and includes the dipolar energy. We haven't tested the orbital moments against measurements.", "An element's sites are numbered as they come in the structure.", "The remaining notes are on the crystal's structure and ground state.", "r²SCAN can give a metal moments that are too large, or that the real one lacks, and can choose the wrong order."], "structure": {"cell": {"a": 3.977, "c": 19.493}, "sites": [["Mn", "6c", 0, 0, 0.2506], ["Co", "6c", 0, 0, 0.1276], ["Co", "6c", 0, 0, 0.3781], ["Ga", "3a", 0, 0, 0], ["Si", "3b", 0, 0, 0.5]], "relaxed_in": "r²SCAN", "starting_structure": "a guess, made by putting other elements into another crystal's structure, and relaxing or resizing it with learned potentials"}, "values": {"anisotropy_constant_MJ_per_m3": 0.016, "anisotropy_energy_meV_per_magnetic_atom": 0.0015, "easy_axis": "c", "direction_is_clear_of_the_k_point_error": true, "anisotropy_field_T": 0.034, "magnetic_hardness_parameter": 0.12, "bound_on_the_energy_product_kJ_per_m3": 31, "spin_magnetisation_T": 1.19, "orbital_moments_μB": {"spins along c": {"Mn": 0.016, "Co1": 0.017, "Co2": 0.017}, "spins along a": {"Mn": 0.016, "Co1": 0.016, "Co2": 0.019}}}, "ground_state": {"method": "r²SCAN", "program": "dft", "energy_above_hull_meV_per_atom": 0, "magnetic_order": "ferromagnetic"}, "notes_on_the_results": {"notes": ["Spin–orbit coupling is added to the collinear state by second variation. In r²SCAN the spin moments within atomic spheres are Mn 2.96, Co1 0.92, Co2 0.97, Ga −0.07, Si −0.07 μB. The magnetic atoms are taken to be those of Mn, Co1 and Co2.", "The easy axis is c. Spins at right angles to it, along a, cost 0.0015 meV per magnetic atom more, so K = 0.0161 MJ/m³, to within about 0.0069 from the k-points and how they are summed.", "In meV per magnetic atom, the energy along a less that along c is made of +0.0016 from spin–orbit coupling in second variation with smearing, +0.0002 from removing the smearing and −0.0003 from the dipolar fields between the atoms (without a sample's shape). Half the change in each element's spin–orbit energy is Mn −0.0006, Co +0.0013, Ga +0.0009, Si −0.0002. That splits what two elements cause together equally between them, and would add up to the first part if second order were exact.", "Orbital moments are means over a site's atoms, projected on orthogonalised (Löwdin) atomic orbitals, in second variation, and positive where parallel to the atom's spin.", "The dipolar part is summed over the spin density of the run without spin–orbit coupling. It leaves out each atom's field on itself, taking an atom to be all the points that lie nearest to it.", "In its projected form, r²SCAN sees the spin density only along the direction that is being tested, so a tilt of the spins away from that direction has no exchange field.", "The finest k-mesh has 4,000 points. The directions' energies are summed on it by tetrahedra, which have no smearing but converge more slowly with the k-mesh. The density, the spin and orbital moments and the elements' shares have a Gaussian smearing of 0.1 eV. The PAW data and the cutoff, of 561 eV, are the defaults of the DFT code."]}, "run_times": {"this_property": ["r²SCAN single point (8 atoms, 500 k-points, spin-polarised): 44 s on 4 vCPUs (Intel Xeon).", "NumPy and SciPy, dipolar sum over the spin density: 10 s on 4 vCPUs (Intel Xeon).", "r²SCAN single point with force-theorem magnetic anisotropy, continued from the converged state (8 atoms, 500 k-points, 4,000-point k-mesh for the non-self-consistent bands, spin-polarised): 7.3 min on 4 vCPUs (Intel Xeon).", "Together these used 33 vCPU-minutes."]}}